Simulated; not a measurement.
{"material": "I-42d AgAlTe₂(110) on P2₁/c As₂Se₃(010)", "family": "junctions of semiconductors and insulators", "design": {"substrate": "As2Se3", "film": "AgAlTe2", "fit": 1}, "method": "One abrupt interface between two stoichiometric slabs in vacuum, at 0 K, with the film strained to the substrate. Indices are on the axes of each space group's standard setting. Each crystal was relaxed beforehand in r²SCAN+rVV10 in VASP. The learned potential PET-MAD ranked its faces and endings, and with D3 chose the arrangement, and but for magnetic metals and some other magnets set the film's thinning and inner displacements and each slab's far face, which DFT holds as they are. r²SCAN+rVV10 in our DFT code (PAW, 480 eV, dipole correction) relaxed up to 6 Å on each side of the interface, and the same atoms of each slab alone, for up to three pairs of endings. The values are those of the pair with the highest work of separation less the cost of its two cuts, which is the potential's less what the bare slabs gain in DFT. Band edges are those of the unstrained bulk crystals in HSE06, plus any spin–orbit shift from r²SCAN in VASP, lined up by the atoms' potentials in each slab's middle, and followed to the interface along any field there.", "check_against_measurements": {"summary": "The valence offsets were compared with published measurements on 103 pairs, whatever face was measured, and the conduction offsets on 40, many of them derived from measured gaps. They were 0.91 and 0.93 eV off (root mean square). Half of the valence offsets were within 0.38 eV, but 19 missed by over 1 eV, and the worst by 3.9 eV. Sorted afterwards, those with a face that is said to be made neutral by a partly filled plane, or with a warning of a field, did no better than predicting no change, and those with a gap of over 6 eV were about 1.2 eV off. The work and the dipole are unchecked. About a fifth of the library was added after this comparison: most of its magnets, ordered alloys and semimetals, every crystal of over 24 atoms, and those with Pr, Nd or a noble gas.", "properties": {"valence offset": {"bar": "missed, with a mean error in a change of 0.92 eV, against a bar of 0.35 and 1.76 for predicting no change", "least_change_taken_as_resolved": "0.95 eV"}, "conduction offset": {"bar": "missed, with a mean error in a change of 0.70 eV, against a bar of 0.35 and 1.42 for predicting no change", "least_change_taken_as_resolved": "0.95 eV"}}}, "known_limit": "Our DFT code often warns that a k-mesh, which is shifted off Γ, lacks the crystal's symmetry. For 107 bulk crystals with that warning, the HSE06 gaps were within 0.1 eV of VASP's. Its effect on the slabs is untested.", "warnings": ["Nothing tests how far the two crystals would react in time, or whether this interface could be grown. Other faces, endings or oxygen contents can give very different values."], "caution": "Some of these results are doubtful; see the notes after them.", "substrate": {"formula": "As2Se3", "space_group": "P2_1/c", "lattice_lengths_A": [4.306, 9.982, 12.828], "face": "(010)", "cells_in_the_ending": 1, "outer_planes_before_relaxing": "Se₂, As₂Se at 1.0 Å, As₂Se at 2.2 Å, Se₂ at 3.0 Å", "on_the_relaxed_bare_face": "each element's outermost atom lies at a depth of 0.0 Å for Se and 0.8 Å for As", "hse06_gap_eV": 1.96, "r2scan_rvv10_gap_without_spin_orbit_coupling_eV": 1.47, "spin_orbit_coupling_included": true, "bare_ionisation_energy_eV": 5.66, "bare_electron_affinity_eV": 3.69}, "film": {"formula": "AgAlTe2", "space_group": "I-42d", "lattice_lengths_A": [6.338, 6.338, 12.03], "face": "(110)", "cells_in_the_ending": 1, "outer_planes_before_relaxing": "AgAlTe₂, AgAlTe₂ at 2.3 Å", "on_the_relaxed_bare_face": "each element's outermost atom lies at a depth of 0.0 Å for Te, 1.3 Å for Al and 1.4 Å for Ag", "note": "The lattice lengths are the unstrained crystal's, and the bare levels the strained film's.", "hse06_gap_eV": 1.96, "r2scan_rvv10_gap_without_spin_orbit_coupling_eV": 1.71, "spin_orbit_coupling_included": true, "bare_ionisation_energy_eV": 5.47, "bare_electron_affinity_eV": 3.51}, "fit": "2 cells of AgAlTe₂(110) on 2 of As₂Se₃(010), with [1-10] along [100], in 104.4 Å² and 172 atoms; the film is strained by +0.8% and −4.0% in the plane and +1.2% along its normal", "values": {"valence_offset_eV": 0.73, "conduction_offset_eV": 0.73, "work_of_separation_J_per_m2": 0.28, "shortest_distance_across_A": 2.46, "interface_dipole_eV": 0.55, "alignment": "staggered (type II), with the lower conduction edge in As₂Se₃ and the higher valence edge in AgAlTe₂"}, "standard_errors": {}, "definitions": {"valence_offset_eV": "The film's valence edge less the substrate's.", "conduction_offset_eV": "The film's conduction edge less the substrate's.", "work_of_separation_J_per_m2": "The energy to part the interface into two relaxed slabs, with the film still strained.", "shortest_distance_across_A": "The shortest distance between an atom of the substrate and one of the film.", "interface_dipole_eV": "How far joining raises the film's levels against the substrate's, from where a common vacuum level puts them."}, "search": ["the learned potential PET-MAD, with D3's dispersion, relaxed 32 placings, and has a work of separation of 0.34 J/m² for this one", "As₂Se₃ ends, before relaxing and in one cell of its face, in Se₂, As₂Se at 1.0 Å, As₂Se at 2.2 Å, Se₂ at 3.0 Å", "AgAlTe₂ ends, before relaxing and in one cell of its face, in AgAlTe₂, AgAlTe₂ at 2.3 Å"], "other_endings": [], "bonding": "shortest distance across 2.46 Å (Al–Se, the film's atom first); contacts within 1.17 times their covalent radii and 0.7 Å of both atoms' shortest: Al–Se 1.9 per nm² at 2.46–2.55 Å, Ag–Se 1.0 per nm² at 3.07 Å", "structure": {"cell_A": [[8.613, 0.0, 0.0], [-0.109, 12.122, 0.0], [0.0, 0.0, 57.6]], "symbols": "Se Se As As Se Se As As Se Se Se Se As As Se Se As As Se Se Se Se As As Se Se As As Se Se Se Se As As Se Se As As Se Se Se Se As As Se Se As As Se Se Se Se As As Se Se As As Se Se Se Se As As Se Se As As Se Se Se Se As As Se Se As As Se Se Se Se As As Se Se As As Se Se Se Se As As Se Se As As Se Se Te Ag Al Te Te Ag Al Te Te Ag Al Te Te Ag Al Te Te Ag Al Te Te Ag Al Te Te Ag Al Te Te Ag Al Te Te Ag Al Te Te Ag Al Te Te Ag Al Te Te Ag Al Te Te Ag Al Te Te Ag Al Te Te Ag Al Te Te Ag Al Te Te Ag Al Te Te Ag Al Te", "substrate_atoms": 100, "positions_from_the_learned_potential_A": [[2.31, 10.37, 6.76], [2.38, 4.96, 6.92], [3.85, 12.05, 7.61], [3.94, 3.3, 7.75], [0.33, 7.64, 7.81], [2.53, 1.57, 8.75], [1.75, 9.35, 8.84], [1.75, 6.02, 8.96], [0.17, 11.0, 9.67], [0.22, 4.33, 9.85], [4.12, 7.92, 11.75], [4.18, 1.18, 12.03], [2.62, 6.2, 12.59], [2.61, 2.86, 12.81], [1.81, 10.65, 12.86], [4.01, 4.59, 13.82], [0.4, 8.92, 13.86], [0.52, 0.13, 14.08], [1.97, 7.25, 14.65], [2.02, 1.86, 14.93], [2.17, 10.26, 16.74], [2.23, 4.88, 17.02], [3.68, 11.99, 17.58], [3.8, 3.2, 17.8], [0.18, 7.53, 17.85], [2.39, 1.47, 18.81], [1.59, 9.26, 18.86], [1.58, 5.93, 19.07], [0.02, 10.94, 19.64], [0.07, 4.2, 19.92], [4.12, 7.92, 21.73], [4.18, 1.18, 22.01], [2.62, 6.2, 22.57], [2.61, 2.86, 22.79], [1.81, 10.65, 22.84], [4.01, 4.59, 23.8], [0.4, 8.92, 23.85], [0.52, 0.13, 24.06], [1.97, 7.25, 24.63], [2.02, 1.86, 24.91], [2.48, 10.31, 26.86], [2.47, 4.93, 27.07], [3.97, 12.06, 27.41], [4.14, 3.3, 27.76], [0.58, 7.59, 28.12], [2.64, 1.5, 28.46], [1.9, 9.41, 29.06], [2.08, 5.99, 29.17], [0.23, 11.01, 29.77], [0.24, 4.38, 30.12], [6.62, 10.37, 6.76], [6.69, 4.96, 6.92], [8.16, 12.05, 7.61], [8.25, 3.3, 7.75], [4.64, 7.64, 7.81], [6.84, 1.57, 8.75], [6.05, 9.35, 8.84], [6.05, 6.02, 8.96], [4.48, 11.0, 9.67], [4.52, 4.33, 9.85], [8.43, 7.92, 11.75], [8.48, 1.18, 12.03], [6.92, 6.2, 12.59], [6.91, 2.86, 12.81], [6.11, 10.65, 12.86], [8.32, 4.59, 13.82], [4.71, 8.92, 13.86], [4.82, 0.13, 14.08], [6.28, 7.25, 14.65], [6.33, 1.86, 14.93], [6.48, 10.26, 16.74], [6.53, 4.88, 17.02], [7.99, 11.99, 17.58], [8.1, 3.2, 17.8], [4.49, 7.53, 17.85], [6.7, 1.47, 18.81], [5.9, 9.26, 18.86], [5.89, 5.93, 19.07], [4.33, 10.94, 19.64], [4.38, 4.2, 19.92], [8.43, 7.92, 21.73], [8.48, 1.18, 22.01], [6.92, 6.2, 22.57], [6.91, 2.86, 22.79], [6.11, 10.65, 22.84], [8.32, 4.59, 23.8], [4.71, 8.92, 23.85], [4.82, 0.13, 24.06], [6.28, 7.25, 24.63], [6.33, 1.86, 24.91], [6.63, 10.3, 26.88], [6.92, 4.91, 27.05], [8.19, 11.97, 27.63], [8.38, 3.24, 27.94], [4.77, 7.57, 28.11], [6.83, 1.51, 28.65], [6.34, 9.23, 29.09], [6.2, 5.92, 29.16], [4.86, 10.78, 30.19], [4.62, 4.21, 29.95], [2.94, 7.78, 50.84], [0.88, 8.88, 49.51], [4.83, 8.76, 49.52], [7.07, 7.62, 50.16], [5.08, 10.9, 48.06], [2.98, 6.84, 48.25], [2.99, 0.2, 47.96], [5.03, 4.89, 47.77], [7.24, 7.78, 45.8], [5.02, 9.41, 45.73], [0.69, 9.36, 45.71], [2.78, 7.82, 45.61], [4.96, 4.79, 43.55], [2.95, 0.32, 43.42], [2.87, 6.34, 43.45], [5.05, 10.82, 43.35], [2.93, 7.78, 41.27], [0.72, 9.41, 41.19], [5.0, 9.36, 41.17], [7.09, 7.82, 41.07], [4.9, 10.85, 39.02], [2.89, 6.38, 38.89], [2.92, 0.27, 38.92], [5.11, 4.76, 38.82], [7.23, 7.8, 36.75], [4.96, 9.36, 36.68], [0.71, 9.36, 36.65], [2.74, 7.73, 36.5], [5.02, 4.82, 34.5], [3.02, 0.57, 34.36], [2.86, 6.28, 34.3], [4.99, 10.83, 34.35], [2.83, 7.76, 32.15], [0.41, 8.95, 32.72], [4.93, 9.36, 32.17], [6.83, 7.65, 31.88], [7.31, 1.72, 50.84], [5.24, 2.82, 49.51], [0.58, 2.7, 49.52], [2.82, 1.56, 50.16], [0.83, 4.84, 48.06], [7.34, 0.77, 48.25], [7.24, 6.26, 47.96], [0.67, 10.95, 47.77], [2.99, 1.72, 45.8], [0.77, 3.35, 45.73], [5.05, 3.3, 45.71], [7.14, 1.76, 45.61], [0.6, 10.85, 43.55], [7.2, 6.38, 43.42], [7.23, 0.27, 43.45], [0.8, 4.76, 43.35], [7.29, 1.72, 41.27], [5.08, 3.35, 41.19], [0.74, 3.3, 41.17], [2.84, 1.76, 41.07], [0.65, 4.79, 39.02], [7.25, 0.32, 38.89], [7.18, 6.34, 38.92], [0.75, 10.82, 38.82], [2.94, 1.81, 36.8], [0.7, 3.44, 36.58], [5.05, 3.32, 36.64], [7.12, 1.76, 36.56], [0.68, 10.93, 34.57], [7.3, 6.47, 34.32], [7.22, 0.23, 34.42], [0.8, 4.69, 34.1], [7.26, 1.49, 32.18], [4.87, 2.82, 32.67], [0.83, 2.92, 32.11], [2.8, 1.34, 31.76]], "relaxed_positions_A": [[2.31, 10.37, 6.76], [2.38, 4.96, 6.92], [3.85, 12.05, 7.61], [3.94, 3.3, 7.75], [0.33, 7.64, 7.81], [2.53, 1.57, 8.75], [1.75, 9.35, 8.84], [1.75, 6.02, 8.96], [0.17, 11.0, 9.67], [0.22, 4.33, 9.85], [4.12, 7.92, 11.75], [4.18, 1.18, 12.03], [2.62, 6.2, 12.59], [2.61, 2.86, 12.81], [1.81, 10.65, 12.86], [4.01, 4.59, 13.82], [0.4, 8.92, 13.86], [0.52, 0.13, 14.08], [1.97, 7.25, 14.65], [2.02, 1.86, 14.93], [2.17, 10.26, 16.74], [2.23, 4.88, 17.02], [3.68, 11.99, 17.58], [3.8, 3.2, 17.8], [0.18, 7.53, 17.85], [2.39, 1.47, 18.81], [1.59, 9.26, 18.86], [1.58, 5.93, 19.07], [0.02, 10.94, 19.64], [0.07, 4.2, 19.92], [4.12, 7.92, 21.73], [4.18, 1.18, 22.01], [2.62, 6.2, 22.57], [2.61, 2.86, 22.79], [1.81, 10.65, 22.84], [4.01, 4.59, 23.8], [0.4, 8.92, 23.85], [0.52, 0.13, 24.06], [1.97, 7.25, 24.63], [2.02, 1.86, 24.91], [2.47, 10.25, 26.88], [2.48, 4.87, 27.07], [3.92, 12.04, 27.47], [4.16, 3.29, 27.79], [0.57, 7.55, 28.11], [2.61, 1.46, 28.5], [1.88, 9.37, 29.08], [2.06, 5.93, 29.18], [0.21, 10.97, 29.79], [0.21, 4.39, 30.1], [6.62, 10.37, 6.76], [6.69, 4.96, 6.92], [8.16, 12.05, 7.61], [8.25, 3.3, 7.75], [4.64, 7.64, 7.81], [6.84, 1.57, 8.75], [6.05, 9.35, 8.84], [6.05, 6.02, 8.96], [4.48, 11.0, 9.67], [4.52, 4.33, 9.85], [8.43, 7.92, 11.75], [8.48, 1.18, 12.03], [6.92, 6.2, 12.59], [6.91, 2.86, 12.81], [6.11, 10.65, 12.86], [8.32, 4.59, 13.82], [4.71, 8.92, 13.86], [4.82, 0.13, 14.08], [6.28, 7.25, 14.65], [6.33, 1.86, 14.93], [6.48, 10.26, 16.74], [6.53, 4.88, 17.02], [7.99, 11.99, 17.58], [8.1, 3.2, 17.8], [4.49, 7.53, 17.85], [6.7, 1.47, 18.81], [5.9, 9.26, 18.86], [5.89, 5.93, 19.07], [4.33, 10.94, 19.64], [4.38, 4.2, 19.92], [8.43, 7.92, 21.73], [8.48, 1.18, 22.01], [6.92, 6.2, 22.57], [6.91, 2.86, 22.79], [6.11, 10.65, 22.84], [8.32, 4.59, 23.8], [4.71, 8.92, 23.85], [4.82, 0.13, 24.06], [6.28, 7.25, 24.63], [6.33, 1.86, 24.91], [6.64, 10.31, 26.83], [6.87, 4.87, 27.03], [8.2, 11.94, 27.63], [8.36, 3.22, 27.91], [4.75, 7.56, 28.07], [6.86, 1.49, 28.67], [6.32, 9.23, 29.04], [6.16, 5.91, 29.14], [4.87, 10.81, 30.17], [4.6, 4.21, 29.99], [2.94, 7.79, 50.83], [0.87, 8.89, 49.49], [4.83, 8.77, 49.51], [7.07, 7.64, 50.14], [5.08, 10.91, 48.05], [2.98, 6.85, 48.23], [2.99, 0.21, 47.94], [5.03, 4.9, 47.76], [7.24, 7.8, 45.79], [5.02, 9.42, 45.71], [0.69, 9.38, 45.69], [2.78, 7.84, 45.59], [4.96, 4.8, 43.54], [2.94, 0.33, 43.41], [2.87, 6.35, 43.44], [5.05, 10.83, 43.34], [2.93, 7.8, 41.26], [0.71, 9.42, 41.18], [4.99, 9.38, 41.16], [7.09, 7.84, 41.06], [4.9, 10.86, 39.0], [2.89, 6.39, 38.87], [2.92, 0.29, 38.9], [5.11, 4.77, 38.81], [7.23, 7.81, 36.72], [4.96, 9.37, 36.68], [0.71, 9.37, 36.63], [2.75, 7.75, 36.48], [5.0, 4.84, 34.45], [3.01, 0.53, 34.36], [2.83, 6.3, 34.28], [4.99, 10.82, 34.33], [2.8, 7.75, 32.1], [0.41, 9.02, 32.59], [4.9, 9.35, 32.15], [6.84, 7.68, 31.81], [7.3, 1.73, 50.83], [5.23, 2.83, 49.49], [0.58, 2.71, 49.51], [2.81, 1.57, 50.14], [0.83, 4.85, 48.05], [7.34, 0.79, 48.23], [7.24, 6.27, 47.94], [0.67, 10.96, 47.76], [2.98, 1.73, 45.79], [0.77, 3.36, 45.71], [5.05, 3.32, 45.69], [7.14, 1.78, 45.59], [0.59, 10.86, 43.54], [7.19, 6.39, 43.41], [7.23, 0.29, 43.44], [0.8, 4.77, 43.34], [7.29, 1.73, 41.26], [5.08, 3.36, 41.18], [0.74, 3.32, 41.16], [2.83, 1.78, 41.06], [0.65, 4.8, 39.0], [7.25, 0.33, 38.87], [7.17, 6.35, 38.9], [0.75, 10.83, 38.81], [2.93, 1.83, 36.76], [0.69, 3.46, 36.56], [5.05, 3.34, 36.62], [7.12, 1.77, 36.55], [0.66, 10.91, 34.52], [7.27, 6.5, 34.28], [7.21, 0.24, 34.41], [0.77, 4.71, 34.08], [7.25, 1.51, 32.16], [4.85, 2.77, 32.7], [0.81, 2.93, 32.1], [2.78, 1.34, 31.74]], "largest_force_eV_per_A": 0.026}, "notes_on_the_results": {"warnings": ["The crystals have begun to react or mix, and the values include that. These atoms have lost at least half of their shortest bonds to their own crystal, and are bonded to the other: 1 Se of As₂Se₃ (from As to Al)."]}, "run_times": ["structure search with the learned potential PET-MAD and D3 (172 atoms): 342 s on 16 vCPUs (AMD EPYC).", "r²SCAN+rVV10 potentials and edges of a bulk crystal in our DFT code, 2 runs (8 to 20 atoms): 5 to 7 s each on 16 vCPUs (AMD EPYC).", "HSE06 band edges of a bulk crystal in our DFT code, 2 runs (8 to 20 atoms): 17 to 35 s each on 16 vCPUs (AMD EPYC).", "r²SCAN+rVV10 relaxation of a slab in our DFT code, 3 runs (72 to 172 atoms): 145 to 1,393 s each on 16 vCPUs (Intel Xeon).", "r²SCAN+rVV10 single point of a slab in our DFT code, 3 runs (72 to 172 atoms): 119 to 782 s each on 16 vCPUs (Intel Xeon)."]}